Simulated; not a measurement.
{"formula": "Y3Cu2Sn4", "space_group": "C2/m", "property": "orbital make-up of the electronic states", "method": {"name": "r²SCAN, with Löwdin's projections of the states", "program": "our DFT code", "known_error": "In our tests on 61 crystals, our DFT code and VASP agreed within 0.05 eV on a centre and 1 point on a share nine times in ten, but another choice of orbitals often changes a share by 10 to 60% of itself, and typically moves a centre by 0.1 eV, or by 0.3 for an early metal's d and 0.7 for a metal's p."}, "notes": ["Our DFT code projects the states on free atoms' orbitals, made orthogonal by Löwdin's method, and our own script averages over energy, so counts and shares are approximate.", "A shell's centre is the mean energy of the middle 80% of its filled states, over all its element's atoms, and its marks are the means around their 10% and 90% points. Its count includes its share of the bonds, so a formally empty shell has one too.", "Energies are from the Fermi level, and states are counted down to −12 eV, or −17 for Y 4d, Sn 5s and Sn 5p. A shell may have gaps between its marks, so its centre is a mean and needn't be a level. Weight in a distant band can pull a mark far out, and the centre too.", "Densities of states are of both spins, and are converged to about 5%, except beside narrow peaks and in dips. Those at the Fermi level are averaged over about 0.1 eV, so beside a steep edge they take in its tail.", "The rest of the states lies in shells that aren't named, such as most elements' outer s, or in no orbital, as between the atoms. Most metals' empty p shells aren't projected on, so their neighbours' counts and shares take in part of that weight.", "The d shell of Y is wide enough to take in part of the neighbours' states, so its weight in the filled states and at the Fermi level can be too high.", "These states are calculated without spin–orbit coupling, which would split Sn 5p."], "structure": {"cell": {"a": 11.398, "b": 4.497, "c": 8.646, "beta": 105.53}, "sites": [["Y", "2a", 0, 0, 0], ["Y", "4i", 0.343, 0, 0.3336], ["Cu", "4i", 0.4126, 0, 0.729], ["Sn", "4i", 0.0745, 0, 0.3908], ["Sn", "4i", 0.2887, 0, 0.9278]], "relaxed_in": "r²SCAN", "starting_structure": "a guess, made by putting other elements into a known structure and scaling its cell"}, "values": {"filled_shells": {"Y 4d": {"electrons_per_atom": 2.1, "centre_eV": -2.2, "lower_mark_eV": -6.8, "upper_mark_eV": -0.3}, "Cu 3d": {"electrons_per_atom": 9.7, "centre_eV": -3.42, "lower_mark_eV": -4.0, "upper_mark_eV": -2.6}, "Sn 5s": {"electrons_per_atom": 1.3, "centre_eV": -8.01, "lower_mark_eV": -9.8, "upper_mark_eV": -3.9}, "Sn 5p": {"electrons_per_atom": 3.1, "centre_eV": -2.86, "lower_mark_eV": -6.0, "upper_mark_eV": -0.9}}, "states_at_the_fermi_level_per_eV_per_atom": 0.39, "mean_states_per_eV_per_atom_in_ranges_from_the_fermi_level": {"−1.5 to 0 eV": 0.5, "−0.3 to 0 eV": 0.35, "0 to 0.3 eV": 0.38, "0 to 1.5 eV": 0.35}, "shares_at_the_fermi_level_percent": {"Y 4d": 65, "Sn 5p": 20, "Cu 3d": 4, "Sn 5s": 2, "the rest": 8}, "states_at_the_fermi_level_per_eV_per_atom_of_its_element": {"Y 4d": 0.76, "Cu 3d": 0.071, "Sn 5s": 0.021, "Sn 5p": 0.17}}, "ground_state": {"method": "r²SCAN", "program": "our DFT code", "energy_above_hull_meV_per_atom": 92, "magnetic_order": "none"}, "notes_on_the_results": {"notes": ["Within 1.5 eV of the Fermi level the density of states, per eV and atom and averaged over about 0.1 eV, is highest (0.68) at −1.30 eV. Within 1.5 eV of the Fermi level it is lowest (0.19) at +0.95 eV."]}, "run_times": {"this_property": ["Our DFT code, r²SCAN single point with density of states (9 atoms, 405 k-points, 2,048-point k-mesh for the density of states): 31 s on 16 vCPUs (AMD EPYC)."]}}